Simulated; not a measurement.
{"material": "C2/m Ga₂O₃(100) on P4₂/mnm ZnF₂(101)", "family": "junctions of semiconductors and insulators", "design": {"substrate": "ZnF2", "film": "Ga2O3", "fit": 1}, "method": "One abrupt interface between two stoichiometric slabs in vacuum, at 0 K, with the film strained to the substrate. Indices are on the axes of each space group's standard setting. Each crystal was relaxed beforehand in r²SCAN+rVV10 in VASP. The learned potential PET-MAD ranked its faces and endings, and with D3 chose the arrangement, and but for magnetic metals and some other magnets set the film's thinning and inner displacements and each slab's far face, which DFT holds as they are. r²SCAN+rVV10 in our DFT code (PAW, 480 eV, dipole correction) relaxed up to 6 Å on each side of the interface, and the same atoms of each slab alone, for up to three pairs of endings. The values are those of the pair with the highest work of separation less the cost of its two cuts, which is the potential's less what the bare slabs gain in DFT. Band edges are those of the unstrained bulk crystals in HSE06, plus any spin–orbit shift from r²SCAN in VASP, lined up by the atoms' potentials in each slab's middle, and followed to the interface along any field there.", "check_against_measurements": {"summary": "The valence offsets were compared with published measurements on 103 pairs, whatever face was measured, and the conduction offsets on 40, many of them derived from measured gaps. They were 0.91 and 0.93 eV off (root mean square). Half of the valence offsets were within 0.38 eV, but 19 missed by over 1 eV, and the worst by 3.9 eV. Sorted afterwards, those with a face that is said to be made neutral by a partly filled plane, or with a warning of a field, did no better than predicting no change, and those with a gap of over 6 eV were about 1.2 eV off. The work and the dipole are unchecked. About a fifth of the library was added after this comparison: most of its magnets, ordered alloys and semimetals, every crystal of over 24 atoms, and those with Pr, Nd or a noble gas.", "properties": {"valence offset": {"bar": "missed, with a mean error in a change of 0.92 eV, against a bar of 0.35 and 1.76 for predicting no change", "least_change_taken_as_resolved": "0.95 eV"}, "conduction offset": {"bar": "missed, with a mean error in a change of 0.70 eV, against a bar of 0.35 and 1.42 for predicting no change", "least_change_taken_as_resolved": "0.95 eV"}}}, "known_limit": "Our DFT code often warns that a k-mesh, which is shifted off Γ, lacks the crystal's symmetry. For 107 bulk crystals with that warning, the HSE06 gaps were within 0.1 eV of VASP's. Its effect on the slabs is untested.", "warnings": ["Nothing tests how far the two crystals would react in time, or whether this interface could be grown. Other faces, endings or oxygen contents can give very different values."], "caution": "Some of these results are doubtful; see the notes after them.", "substrate": {"formula": "ZnF2", "space_group": "P4_2/mnm", "lattice_lengths_A": [4.683, 4.683, 3.132], "face": "(101)", "cells_in_the_ending": 1, "outer_planes_before_relaxing": "F₂, Zn₂ at 0.8 Å, F₂ at 1.6 Å, F₂ at 2.6 Å", "on_the_relaxed_bare_face": "each element's outermost atom lies at a depth of 0.0 Å for F and 0.8 Å for Zn", "hse06_gap_eV": 6.15, "r2scan_rvv10_gap_without_spin_orbit_coupling_eV": 4.2, "spin_orbit_coupling_included": true, "bare_ionisation_energy_eV": 9.85, "bare_electron_affinity_eV": 3.69}, "film": {"formula": "Ga2O3", "space_group": "C2/m", "lattice_lengths_A": [12.235, 3.04, 5.807], "face": "(100)", "cells_in_the_ending": 1, "outer_planes_before_relaxing": "GaO₂, Ga at 1.0 Å, O₂ at 2.1 Å", "on_the_relaxed_bare_face": "each element's outermost atom lies at a depth of 0.0 Å for O and 0.2 Å for Ga", "note": "The lattice lengths are the unstrained crystal's, and the bare levels the strained film's.", "hse06_gap_eV": 4.17, "r2scan_rvv10_gap_without_spin_orbit_coupling_eV": 2.97, "spin_orbit_coupling_included": true, "bare_ionisation_energy_eV": 8.1, "bare_electron_affinity_eV": 3.93}, "fit": "3 cells of Ga₂O₃(100) on 2 of ZnF₂(101), with [001] along [10-1], in 52.8 Å² and 204 atoms; the film is strained by +2.7% and −3.0% in the plane and +0.3% along its normal", "values": {"valence_offset_eV": 1.55, "conduction_offset_eV": -0.43, "work_of_separation_J_per_m2": 0.9, "shortest_distance_across_A": 1.93, "interface_dipole_eV": -0.19, "alignment": "straddling (type I), with the lower conduction edge in Ga₂O₃ and the higher valence edge in Ga₂O₃"}, "standard_errors": {}, "definitions": {"valence_offset_eV": "The film's valence edge less the substrate's.", "conduction_offset_eV": "The film's conduction edge less the substrate's.", "work_of_separation_J_per_m2": "The energy to part the interface into two relaxed slabs, with the film still strained.", "shortest_distance_across_A": "The shortest distance between an atom of the substrate and one of the film.", "interface_dipole_eV": "How far joining raises the film's levels against the substrate's, from where a common vacuum level puts them."}, "search": ["the learned potential PET-MAD, with D3's dispersion, relaxed 32 placings, and has a work of separation of 0.85 J/m² for this one", "ZnF₂ ends, before relaxing and in one cell of its face, in F₂, Zn₂ at 0.8 Å, F₂ at 1.6 Å, F₂ at 2.6 Å", "Ga₂O₃ ends, before relaxing and in one cell of its face, in GaO₂, Ga at 1.0 Å, O₂ at 2.1 Å"], "other_endings": [], "bonding": "shortest distance across 1.93 Å (Ga–F, the film's atom first); contacts within 1.17 times their covalent radii and 0.7 Å of both atoms' shortest: Ga–F 3.8 per nm² at 1.93–1.95 Å, O–Zn 5.7 per nm² at 2.07–2.09 Å", "structure": {"cell_A": [[0.0, 5.634, 0.0], [-9.366, 0.0, 0.0], [0.0, 0.0, 53.76]], "symbols": "F F Zn Zn F F F F Zn Zn F F F F Zn Zn F F F F Zn Zn F F F F Zn Zn F F F F Zn Zn F F F F Zn Zn F F F F Zn Zn F F F F Zn Zn F F F F Zn Zn F F F F Zn Zn F F F F Zn Zn F F F F Zn Zn F F F F Zn Zn F F O O Ga Ga O O Ga Ga O O O O Ga Ga O O Ga Ga O O O O Ga Ga O O Ga Ga O O O O Ga Ga O O Ga Ga O O O O Ga Ga O O Ga Ga O O O O Ga Ga O O Ga Ga O O O O Ga Ga O O Ga Ga O O O O Ga Ga O O Ga Ga O O O O Ga Ga O O Ga Ga O O O O Ga Ga O O Ga Ga O O O O Ga Ga O O Ga Ga O O O O Ga Ga O O Ga Ga O O", "substrate_atoms": 84, "positions_from_the_learned_potential_A": [[-3.29, 3.61, 6.53], [-3.74, 0.8, 6.53], [-4.54, 4.87, 7.32], [-2.49, 2.05, 7.31], [-1.41, 0.37, 7.99], [-0.93, 3.18, 7.99], [-3.26, 1.88, 9.16], [-3.77, 4.7, 9.16], [-4.72, 3.05, 9.86], [-2.31, 0.24, 9.85], [-1.42, 4.24, 10.65], [-0.92, 1.42, 10.65], [-3.26, 0.15, 11.68], [-3.76, 2.97, 11.68], [-4.68, 1.33, 12.47], [-2.34, 4.15, 12.47], [-1.42, 2.51, 13.26], [-0.92, 5.33, 13.26], [-3.26, 4.04, 14.28], [-3.76, 1.23, 14.28], [-4.68, 5.22, 15.07], [-2.34, 2.41, 15.07], [-1.42, 0.77, 15.86], [-0.92, 3.59, 15.86], [-3.26, 2.3, 16.89], [-3.76, 5.12, 16.89], [-4.68, 3.48, 17.67], [-2.34, 0.67, 17.67], [-1.42, 4.66, 18.46], [-0.92, 1.84, 18.46], [-3.3, 0.55, 19.51], [-3.76, 3.4, 19.57], [-4.66, 1.72, 20.36], [-2.28, 4.54, 20.26], [-1.61, 2.95, 21.21], [-1.12, 0.17, 21.09], [-3.56, 4.3, 23.38], [-3.77, 1.6, 22.4], [-4.96, 0.2, 23.22], [-2.18, 2.68, 23.17], [-0.85, 1.36, 23.66], [-0.64, 4.13, 23.53], [-7.97, 3.61, 6.53], [-8.43, 0.8, 6.53], [-9.22, 4.87, 7.32], [-7.17, 2.05, 7.31], [-6.1, 0.37, 7.99], [-5.61, 3.18, 7.99], [-7.94, 1.88, 9.16], [-8.45, 4.7, 9.16], [-0.04, 3.05, 9.86], [-6.99, 0.24, 9.85], [-6.11, 4.24, 10.65], [-5.6, 1.42, 10.65], [-7.95, 0.15, 11.68], [-8.44, 2.97, 11.68], [0.0, 1.33, 12.47], [-7.02, 4.15, 12.47], [-6.1, 2.51, 13.26], [-5.61, 5.33, 13.26], [-7.95, 4.04, 14.28], [-8.44, 1.23, 14.28], [0.0, 5.22, 15.07], [-7.02, 2.41, 15.07], [-6.1, 0.77, 15.86], [-5.61, 3.59, 15.86], [-7.95, 2.3, 16.89], [-8.44, 5.12, 16.89], [0.0, 3.48, 17.67], [-7.02, 0.67, 17.67], [-6.1, 4.66, 18.46], [-5.61, 1.84, 18.46], [-8.0, 0.54, 19.43], [-8.49, 3.33, 19.49], [-0.16, 1.69, 20.27], [-7.03, 4.6, 20.21], [-6.03, 3.0, 21.03], [-5.57, 0.12, 21.19], [-8.14, 4.48, 21.84], [-8.4, 1.59, 21.85], [-8.83, 0.13, 23.18], [-7.21, 2.86, 22.65], [-6.55, 1.34, 23.58], [-6.41, 4.35, 23.56], [-0.48, 4.06, 47.23], [-0.47, 1.62, 47.21], [-8.28, 2.84, 46.97], [-0.47, 0.02, 46.29], [-8.28, 0.01, 45.27], [-8.28, 2.86, 45.08], [-0.48, 2.84, 44.11], [-2.04, 0.11, 43.31], [-0.48, 1.26, 43.21], [-0.48, 4.38, 43.12], [-8.28, 5.51, 41.31], [-2.04, 2.98, 41.2], [-0.48, 4.14, 41.15], [-8.28, 1.41, 40.27], [-0.48, 1.38, 39.27], [-0.48, 4.29, 39.22], [-8.28, 4.26, 38.22], [-0.48, 1.53, 37.33], [-8.28, 2.69, 37.29], [-8.28, 0.15, 37.17], [-0.48, 1.3, 35.35], [-0.48, 4.39, 35.23], [-8.28, 5.55, 35.19], [-0.48, 2.82, 34.31], [-8.28, 2.79, 33.31], [-8.28, 0.07, 33.26], [-0.48, 0.04, 32.26], [-2.04, 2.94, 31.37], [-0.48, 4.11, 31.33], [-0.48, 1.56, 31.21], [-8.28, 2.7, 29.4], [-2.02, 0.16, 29.3], [-0.47, 1.33, 29.22], [-8.29, 4.23, 28.38], [-0.47, 4.17, 27.38], [-0.45, 1.43, 27.26], [-8.27, 1.43, 26.22], [-0.52, 4.17, 25.46], [-8.3, 5.51, 25.19], [-8.25, 3.01, 25.29], [-3.6, 4.06, 47.23], [-3.6, 1.62, 47.21], [-2.04, 2.84, 46.97], [-3.6, 0.02, 46.29], [-2.04, 0.01, 45.27], [-2.04, 2.86, 45.08], [-3.6, 2.84, 44.11], [-5.16, 0.11, 43.31], [-3.6, 1.26, 43.21], [-3.6, 4.38, 43.12], [-2.04, 5.51, 41.31], [-5.16, 2.98, 41.2], [-3.6, 4.14, 41.15], [-2.04, 1.41, 40.27], [-3.6, 1.38, 39.27], [-3.6, 4.29, 39.22], [-2.04, 4.26, 38.22], [-3.6, 1.53, 37.33], [-2.04, 2.69, 37.29], [-2.04, 0.15, 37.17], [-3.6, 1.3, 35.35], [-3.6, 4.39, 35.23], [-2.04, 5.55, 35.19], [-3.6, 2.82, 34.31], [-2.04, 2.79, 33.31], [-2.04, 0.07, 33.26], [-3.6, 0.04, 32.26], [-5.16, 2.94, 31.37], [-3.6, 4.11, 31.33], [-3.6, 1.56, 31.21], [-2.02, 2.7, 29.4], [-5.17, 0.17, 29.32], [-3.59, 1.31, 29.24], [-2.03, 4.23, 28.37], [-3.61, 4.21, 27.44], [-3.58, 1.44, 27.33], [-2.04, 1.35, 26.3], [-3.6, 4.23, 25.5], [-2.05, 5.37, 25.49], [-2.16, 2.88, 25.26], [-6.72, 4.06, 47.23], [-6.72, 1.62, 47.21], [-5.16, 2.84, 46.97], [-6.72, 0.02, 46.29], [-5.16, 0.01, 45.27], [-5.16, 2.86, 45.08], [-6.72, 2.84, 44.11], [-8.28, 0.11, 43.31], [-6.72, 1.26, 43.21], [-6.72, 4.38, 43.12], [-5.16, 5.51, 41.31], [-8.28, 2.98, 41.2], [-6.72, 4.14, 41.15], [-5.16, 1.41, 40.27], [-6.72, 1.38, 39.27], [-6.72, 4.29, 39.22], [-5.16, 4.26, 38.22], [-6.72, 1.53, 37.33], [-5.16, 2.69, 37.29], [-5.16, 0.15, 37.17], [-6.72, 1.3, 35.35], [-6.72, 4.39, 35.23], [-5.16, 5.55, 35.19], [-6.72, 2.82, 34.31], [-5.16, 2.79, 33.31], [-5.16, 0.07, 33.26], [-6.72, 0.04, 32.26], [-8.28, 2.94, 31.37], [-6.72, 4.11, 31.33], [-6.72, 1.56, 31.21], [-5.18, 2.7, 29.4], [-8.29, 0.16, 29.31], [-6.73, 1.32, 29.23], [-5.17, 4.24, 28.4], [-6.73, 4.27, 27.4], [-6.74, 1.43, 27.27], [-5.14, 1.47, 26.33], [-6.7, 4.22, 25.49], [-5.05, 5.58, 25.29], [-5.14, 3.05, 25.43]], "relaxed_positions_A": [[-3.29, 3.61, 6.53], [-3.74, 0.8, 6.53], [-4.54, 4.87, 7.32], [-2.49, 2.05, 7.31], [-1.41, 0.37, 7.99], [-0.93, 3.18, 7.99], [-3.26, 1.88, 9.16], [-3.77, 4.7, 9.16], [-4.72, 3.05, 9.86], [-2.31, 0.24, 9.85], [-1.42, 4.24, 10.65], [-0.92, 1.42, 10.65], [-3.26, 0.15, 11.68], [-3.76, 2.97, 11.68], [-4.68, 1.33, 12.47], [-2.34, 4.15, 12.47], [-1.42, 2.51, 13.26], [-0.92, 5.33, 13.26], [-3.26, 4.04, 14.28], [-3.76, 1.23, 14.28], [-4.68, 5.22, 15.07], [-2.34, 2.41, 15.07], [-1.42, 0.77, 15.86], [-0.92, 3.59, 15.86], [-3.26, 2.3, 16.89], [-3.76, 5.12, 16.89], [-4.68, 3.48, 17.67], [-2.34, 0.67, 17.67], [-1.42, 4.66, 18.46], [-0.92, 1.84, 18.46], [-3.31, 0.55, 19.49], [-3.76, 3.4, 19.56], [-4.65, 1.72, 20.38], [-2.29, 4.55, 20.25], [-1.61, 2.96, 21.2], [-1.14, 0.18, 21.06], [-3.55, 4.3, 23.36], [-3.76, 1.6, 22.38], [-4.94, 0.19, 23.22], [-2.16, 2.69, 23.16], [-0.84, 1.35, 23.62], [-0.62, 4.14, 23.52], [-7.97, 3.61, 6.53], [-8.43, 0.8, 6.53], [-9.22, 4.87, 7.32], [-7.17, 2.05, 7.31], [-6.1, 0.37, 7.99], [-5.61, 3.18, 7.99], [-7.94, 1.88, 9.16], [-8.45, 4.7, 9.16], [-0.04, 3.05, 9.86], [-6.99, 0.24, 9.85], [-6.11, 4.24, 10.65], [-5.6, 1.42, 10.65], [-7.95, 0.15, 11.68], [-8.44, 2.97, 11.68], [0.0, 1.33, 12.47], [-7.02, 4.15, 12.47], [-6.1, 2.51, 13.26], [-5.61, 5.33, 13.26], [-7.95, 4.04, 14.28], [-8.44, 1.23, 14.28], [0.0, 5.22, 15.07], [-7.02, 2.41, 15.07], [-6.1, 0.77, 15.86], [-5.61, 3.59, 15.86], [-7.95, 2.3, 16.89], [-8.44, 5.12, 16.89], [0.0, 3.48, 17.67], [-7.02, 0.67, 17.67], [-6.1, 4.66, 18.46], [-5.61, 1.84, 18.46], [-8.0, 0.54, 19.43], [-8.49, 3.34, 19.48], [-0.16, 1.7, 20.27], [-7.02, 4.61, 20.22], [-6.03, 3.0, 21.03], [-5.55, 0.11, 21.18], [-8.14, 4.48, 21.83], [-8.39, 1.59, 21.83], [-8.78, 0.14, 23.2], [-7.22, 2.86, 22.65], [-6.55, 1.32, 23.56], [-6.41, 4.35, 23.55], [-0.47, 4.07, 47.22], [-0.46, 1.62, 47.2], [-8.27, 2.84, 46.96], [-0.46, 0.02, 46.28], [-8.27, 0.01, 45.25], [-8.27, 2.86, 45.07], [-0.46, 2.84, 44.09], [-2.03, 0.12, 43.3], [-0.47, 1.26, 43.2], [-0.47, 4.38, 43.11], [-8.27, 5.52, 41.3], [-2.03, 2.98, 41.18], [-0.46, 4.14, 41.14], [-8.27, 1.41, 40.25], [-0.46, 1.38, 39.26], [-0.47, 4.29, 39.21], [-8.27, 4.26, 38.21], [-0.47, 1.53, 37.32], [-8.27, 2.69, 37.28], [-8.27, 0.15, 37.16], [-0.46, 1.3, 35.34], [-0.46, 4.39, 35.22], [-8.27, 5.55, 35.18], [-0.46, 2.83, 34.29], [-8.27, 2.79, 33.29], [-8.27, 0.07, 33.24], [-0.47, 0.04, 32.25], [-2.03, 2.94, 31.36], [-0.47, 4.11, 31.32], [-0.47, 1.57, 31.2], [-8.26, 2.7, 29.38], [-2.0, 0.16, 29.28], [-0.46, 1.33, 29.21], [-8.27, 4.23, 28.36], [-0.45, 4.17, 27.36], [-0.44, 1.43, 27.25], [-8.26, 1.43, 26.22], [-0.5, 4.17, 25.44], [-8.29, 5.51, 25.19], [-8.24, 3.0, 25.26], [-3.59, 4.07, 47.22], [-3.58, 1.62, 47.2], [-2.03, 2.84, 46.96], [-3.59, 0.02, 46.28], [-2.02, 0.01, 45.25], [-2.03, 2.86, 45.07], [-3.59, 2.84, 44.09], [-5.15, 0.12, 43.3], [-3.59, 1.26, 43.2], [-3.59, 4.38, 43.11], [-2.03, 5.52, 41.3], [-5.15, 2.98, 41.18], [-3.59, 4.14, 41.14], [-2.03, 1.41, 40.25], [-3.59, 1.38, 39.26], [-3.59, 4.29, 39.21], [-2.03, 4.26, 38.21], [-3.59, 1.53, 37.32], [-2.03, 2.69, 37.28], [-2.03, 0.15, 37.16], [-3.59, 1.3, 35.34], [-3.59, 4.39, 35.22], [-2.03, 5.55, 35.18], [-3.59, 2.83, 34.29], [-2.03, 2.79, 33.29], [-2.03, 0.07, 33.24], [-3.59, 0.04, 32.25], [-5.15, 2.94, 31.36], [-3.59, 4.11, 31.32], [-3.59, 1.57, 31.2], [-2.01, 2.7, 29.39], [-5.16, 0.17, 29.3], [-3.58, 1.31, 29.23], [-2.02, 4.23, 28.35], [-3.6, 4.21, 27.42], [-3.57, 1.44, 27.32], [-2.03, 1.35, 26.29], [-3.59, 4.22, 25.48], [-2.04, 5.37, 25.47], [-2.15, 2.88, 25.25], [-6.71, 4.07, 47.22], [-6.71, 1.62, 47.2], [-5.15, 2.84, 46.96], [-6.71, 0.02, 46.28], [-5.15, 0.01, 45.25], [-5.15, 2.86, 45.07], [-6.71, 2.84, 44.09], [-8.27, 0.12, 43.3], [-6.71, 1.26, 43.2], [-6.71, 4.38, 43.11], [-5.15, 5.52, 41.3], [-8.27, 2.98, 41.18], [-6.71, 4.14, 41.14], [-5.15, 1.41, 40.25], [-6.71, 1.38, 39.26], [-6.71, 4.29, 39.21], [-5.15, 4.26, 38.21], [-6.71, 1.53, 37.32], [-5.15, 2.69, 37.28], [-5.15, 0.15, 37.16], [-6.71, 1.3, 35.34], [-6.71, 4.39, 35.22], [-5.15, 5.55, 35.18], [-6.71, 2.83, 34.29], [-5.15, 2.79, 33.29], [-5.15, 0.07, 33.24], [-6.71, 0.04, 32.25], [-8.27, 2.94, 31.36], [-6.71, 4.11, 31.32], [-6.71, 1.57, 31.2], [-5.17, 2.69, 29.38], [-8.28, 0.16, 29.28], [-6.72, 1.32, 29.22], [-5.15, 4.23, 28.38], [-6.71, 4.27, 27.37], [-6.72, 1.43, 27.26], [-5.13, 1.47, 26.32], [-6.69, 4.21, 25.47], [-5.03, 5.58, 25.27], [-5.13, 3.04, 25.41]], "largest_force_eV_per_A": 0.024}, "notes_on_the_results": {"warnings": ["The joined cell has rearranged, moving an atom of F in ZnF₂ by 1.3 Å, and another search could end elsewhere."]}, "run_times": ["structure search with the learned potential PET-MAD and D3 (204 atoms): 614 s on 16 vCPUs (AMD EPYC).", "r²SCAN+rVV10 potentials and edges of a bulk crystal in our DFT code, 2 runs (6 to 10 atoms): 5 to 6 s each on 16 vCPUs (AMD EPYC).", "HSE06 band edges of a bulk crystal in our DFT code, 2 runs (6 to 10 atoms): 7 to 10 s each on 16 vCPUs (AMD EPYC).", "r²SCAN+rVV10 relaxation of a slab in our DFT code, 3 runs (84 to 204 atoms): 48 to 489 s each on 16 vCPUs (AMD EPYC).", "r²SCAN+rVV10 single point of a slab in our DFT code, 3 runs (84 to 204 atoms): 26 to 352 s each on 16 vCPUs (AMD EPYC, Intel Xeon)."]}